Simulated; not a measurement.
{"material": "perovskite CaTiO₃ with 1 Nd for Ca and 1 Al for Ti in 8 formula units, with its cations in a quasi-random order, stress-free", "wanted": "its energy against competing phases", "series": ["perovskite CaTiO₃ with 1 M for Ca and 1 Al for Ti in 8 formula units, with its cations in a quasi-random order, stress-free: M changes", "perovskite ATiO₃ with 1 Nd for A and 1 Al for Ti in 8 formula units, with its cations in a quasi-random order, stress-free: A changes", "perovskite CaTiO₃ with n times 1 Nd for Ca and 1 Al for Ti, with its cations in a quasi-random order, stress-free: the share changes"], "method": "Plane-wave PAW DFT in VASP 6.6.1 (a patched build, r10), at 0 K and without spin, in a neutral periodic cell, Ca₇NdTi₇AlO₂₄. It has a cutoff of 600 eV, mostly the GW potentials, a correction for Pulay stress, and 8 k-points, moved a quarter of a step off Γ. The 4f shell of Nd is held in the core. Its cations' order is the one in that cell whose pair correlations are nearest to a random alloy's. The learned potential PET-MAD searched for distortions from 34 shaken starts, and PBEsol relaxed its lowest 3 minima and went on from the lowest. Each functional relaxed the atoms and the lattice itself, and went on downhill wherever a vibration at Γ was unstable, alone or with a strain, whose stiffness was taken from the learned potential. So only distortions with this cell's period were tried. Each other phase has its own search and relaxations, in a cell and on a k-mesh of its own. HSE06's energies are for the r²SCAN+rVV10 structures, as PBEsol's on a fine k-mesh plus the hybrid's change from it on a coarse one.", "definitions": "A formula unit is that of the undoped host, CaTiO₃, with its share of any added or missing atoms. Energies have no zero-point or thermal part, and no surfaces. A cell's framework is the bonds of the cations on Ti's sites, up to 1.3 times each one's mean length. The cell counts as its phase while it keeps most of the ideal framework's bonds, gains few others, and keeps roughly its shape, so it may be tilted, distorted, or rebuilt around a dopant. Coordinations are Hoppe's effective ones. Other compounds of these elements, which weren't tried, may lie lower.", "known_errors": ["These energies have no check against measurements for such oxides.", "In four cases, finer k-meshes moved these energies by up to 1.5 meV per formula unit (6% of that difference), and HSE06's by up to 4 meV (1% of that one).", "A doped cell is one arrangement, and not an average over them. So the arrangement, and the cell's shape, can decide the sign of a change, and of a trend with the share.", "The learned potential slightly favours polar forms. Of the first 135 cells that were searched again from another seed, two ended lower, by 1 and 4 meV per formula unit. "], "a_formula_unit_could_split_into": {"perovskite CaTiO₃": 0.875, "perovskite NdAlO₃": 0.125}, "its energy over the compounds into which it could split, in meV per formula unit": {"r²SCAN+rVV10": 27.0, "PBEsol": 19.8, "LDA": 24.0, "methods_agree_on_the_sign": "yes"}, "each_phase_in_r²SCAN+rVV10": {"perovskite": {"space_group": "P1", "a_b_c_A": [3.803, 3.801, 3.811], "volume_per_formula_unit_A3": 55.07, "mean_bond_A_and_coordination": {"Ca": [2.477, 7.8], "Nd": [2.503, 8.5], "Ti": [1.949, 6.0], "Al": [1.92, 6.0]}, "framework's_bonds": {"ideal": 48, "lost": 0, "new": 0}, "largest_shift_from_an_ideal_site_A": 0.48, "HSE06_gap_eV": 3.92}, "perovskite CaTiO₃": {"space_group": "Pnma", "a_b_c_A": [3.813, 3.813, 3.802], "volume_per_formula_unit_A3": 55.25, "mean_bond_A_and_coordination": {"Ca": [2.462, 7.7], "Ti": [1.953, 6.0]}, "framework's_bonds": {"ideal": 24, "lost": 0, "new": 0}, "largest_shift_from_an_ideal_site_A": 0.44, "HSE06_gap_eV": 3.97}, "perovskite NdAlO₃": {"space_group": "R-3c", "a_b_c_A": [3.747, 3.747, 3.746], "volume_per_formula_unit_A3": 52.6, "mean_bond_A_and_coordination": {"Nd": [2.577, 10.2], "Al": [1.89, 6.0]}, "framework's_bonds": {"ideal": 24, "lost": 0, "new": 0}, "largest_shift_from_an_ideal_site_A": 0.25, "HSE06_gap_eV": 5.61}}, "run_times": ["a search with the learned potential PET-MAD, 3 runs (20 to 40 atoms): 71 to 284 s each on 16 vCPUs (AMD EPYC).", "PBEsol relaxation in VASP, 4 runs (40 atoms): 422 to 592 s each on 32 vCPUs (AMD EPYC, Intel Xeon).", "PBEsol forces on displaced atoms in VASP, 13 runs (40 atoms): 1,122 to 2,124 s each on 32 vCPUs (AMD EPYC, Intel Xeon).", "r²SCAN+rVV10 relaxation in VASP (40 atoms): 1,065 s on 32 vCPUs (AMD EPYC).", "PBEsol permittivity and Born charges by perturbation theory in VASP, 2 runs (40 atoms): 1,768 to 1,845 s each on 32 vCPUs (AMD EPYC, Intel Xeon).", "r²SCAN+rVV10 forces on displaced atoms in VASP, 7 runs (40 atoms): 910 to 1,171 s each on 32 vCPUs (AMD EPYC, Intel Xeon).", "r²SCAN+rVV10 relaxation under constant forces in VASP, 4 runs (40 atoms): 809 to 1,999 s each on 32 vCPUs (AMD EPYC).", "r²SCAN+rVV10 levels on a fine mesh in VASP (40 atoms): 538 s on 32 vCPUs (Intel Xeon).", "PBEsol relaxation under constant forces in VASP, 2 runs (40 atoms): 435 to 581 s each on 32 vCPUs (Intel Xeon).", "PBEsol levels on a fine mesh in VASP, 2 runs (40 atoms): 450 to 453 s each on 32 vCPUs (AMD EPYC, Intel Xeon).", "LDA relaxation in VASP (40 atoms): 617 s on 32 vCPUs (AMD EPYC).", "LDA forces on displaced atoms in VASP, 3 runs (40 atoms): 528 to 1,733 s each on 32 vCPUs (AMD EPYC).", "LDA permittivity and Born charges by perturbation theory in VASP (40 atoms): 2,063 s on 32 vCPUs (Intel Xeon).", "LDA relaxation under constant forces in VASP, 2 runs (40 atoms): 410 to 543 s each on 32 vCPUs (AMD EPYC).", "LDA levels on a fine mesh in VASP (40 atoms): 303 s on 32 vCPUs (AMD EPYC).", "HSE06 single point in VASP, 3 runs (20 to 40 atoms): 289 to 830 s each on 32 vCPUs (AMD EPYC).", "dielectric-dependent hybrid single point in VASP (40 atoms): 1,104 s on 32 vCPUs (AMD EPYC).", "PBEsol relaxation in VASP, 4 runs (20 atoms): 75 to 237 s each on 16 vCPUs (AMD EPYC, Intel Xeon).", "PBEsol forces on displaced atoms in VASP, 4 runs (20 atoms): 328 to 636 s each on 16 vCPUs (AMD EPYC).", "r²SCAN+rVV10 relaxation in VASP, 4 runs (20 atoms): 366 to 1,280 s each on 16 vCPUs (AMD EPYC).", "PBEsol permittivity and Born charges by perturbation theory in VASP, 2 runs (20 atoms): 369 to 872 s each on 16 vCPUs (AMD EPYC).", "r²SCAN+rVV10 forces on displaced atoms in VASP, 9 runs (20 atoms): 351 to 1,066 s each on 16 vCPUs (AMD EPYC, Intel Xeon).", "LDA relaxation in VASP, 3 runs (20 atoms): 141 to 432 s each on 16 vCPUs (AMD EPYC).", "LDA forces on displaced atoms in VASP, 5 runs (20 atoms): 147 to 623 s each on 16 vCPUs (AMD EPYC, Intel Xeon).", "PBEsol levels on a fine mesh in VASP, 2 runs (20 atoms): 79 to 107 s each on 16 vCPUs (AMD EPYC, Intel Xeon)."]}